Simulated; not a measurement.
{"series": "Selective deposition: each precursor on a layer of Si(nBu)(OH)₃ [butyltrihydroxysilane] on bare Mo(110)", "what_changes": "the precursor", "about": "These values are gathered from the members' own records, and the series may have further members that aren't given here. A pair of members is compared in the methods that have both. The methods disagree on it if two put it in opposite orders, each by more than any stated margin, and it's otherwise too close to tell if one is within that margin. Signs are counted likewise. A percentage is null where the mean size is within the margin. Agreement between methods doesn't show that they're right.", "quantities": [{"quantity": "the whole precursor's adsorption energy on the full layer, in eV", "methods_and_checks": ["Plane-wave PAW DFT on slabs in the DFT code. Learned potentials proposed the structures, r²SCAN+rVV10 converged them, and any other method is a single point on those. Energies have no zero-point terms. Each member has the fastest of its searched reactions, by transition-state theory at 250 °C and 10 Pa, so the sort can change along the series. A product can fall back until its by-product leaves, or until a further step uses it up, which is assumed to take a second. An H atom that splits off an arriving molecule on a metal is assumed not to return. The layer is one packing in a small periodic cell, on an ideal slab, and a missing molecule repeats in every cell. A real layer has a range of gaps, and boundaries and dirt, and can spread aside to make room. A co-reactant can also change it, as by hydrolysing a silane's remaining ligands. So these numbers don't say whether a real film grows. No barrier in a layer has been checked against a measurement. Forty cases on layers were searched again, from another seed and with twice the effort. In r²SCAN+rVV10, 76 bound states moved by 0.06 eV on average (5% of the binding), and three were lower by 0.2 to 0.9 eV. 126 reactions' tops moved by 0.15 eV (13% of their mean distance from the gas's level): 12 were lower by 0.2 to 1.3 eV, and 14 higher by 0.2 to 1.0. So the fastest rate at 250 °C moved over a hundredfold on 17 of 75 faces. Both searches share their potentials and their rules for sites, and can miss the same path. These are calculated steps on ideal slabs, and no forecast of whether or where a film grows, even where the methods agree. A rule that we built on such steps called 22 of 50 published cases of selective deposition rightly (44%), where always saying “no selectivity” gets 25."], "members": [{"member": "MoCl₅ [molybdenum pentachloride]", "note": "It's held by a transfer of charge, with no bond, and so this depends on its coverage.", "r²SCAN+rVV10": -1.73, "rev-vdW-DF2": -1.39, "optB88-vdW": -1.65}, {"member": "MoO₂Cl₂ [dichlorodioxomolybdenum]", "note": "It's held by a transfer of charge, with no bond, and so this depends on its coverage.", "r²SCAN+rVV10": -0.89, "rev-vdW-DF2": -0.82, "optB88-vdW": -0.99}]}, {"quantity": "the energy of the fastest reaction's top on the full layer, from the reactants, in eV"}, {"quantity": "the whole precursor's adsorption energy on the layer with one molecule missing, in eV", "methods_and_checks": ["Plane-wave PAW DFT on slabs in the DFT code. Learned potentials proposed the structures, r²SCAN+rVV10 converged them, and any other method is a single point on those. Energies have no zero-point terms. Each member has the fastest of its searched reactions, by transition-state theory at 250 °C and 10 Pa, so the sort can change along the series. A product can fall back until its by-product leaves, or until a further step uses it up, which is assumed to take a second. An H atom that splits off an arriving molecule on a metal is assumed not to return. The layer is one packing in a small periodic cell, on an ideal slab, and a missing molecule repeats in every cell. A real layer has a range of gaps, and boundaries and dirt, and can spread aside to make room. A co-reactant can also change it, as by hydrolysing a silane's remaining ligands. So these numbers don't say whether a real film grows. No barrier in a layer has been checked against a measurement. Forty cases on layers were searched again, from another seed and with twice the effort. In r²SCAN+rVV10, 76 bound states moved by 0.06 eV on average (5% of the binding), and three were lower by 0.2 to 0.9 eV. 126 reactions' tops moved by 0.15 eV (13% of their mean distance from the gas's level): 12 were lower by 0.2 to 1.3 eV, and 14 higher by 0.2 to 1.0. So the fastest rate at 250 °C moved over a hundredfold on 17 of 75 faces. Both searches share their potentials and their rules for sites, and can miss the same path. These are calculated steps on ideal slabs, and no forecast of whether or where a film grows, even where the methods agree. A rule that we built on such steps called 22 of 50 published cases of selective deposition rightly (44%), where always saying “no selectivity” gets 25."], "members": [{"member": "MoCl₅ [molybdenum pentachloride]", "note": "It's held by a transfer of charge, with no bond, and so this depends on its coverage.", "r²SCAN+rVV10": -2.05, "rev-vdW-DF2": -1.48, "optB88-vdW": -1.74}]}, {"quantity": "the energy of the fastest reaction's top on the layer with one molecule missing, from the reactants, in eV"}]}